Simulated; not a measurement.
{"material": "Pbam Ca₂SnO₄(101) on Pna2₁ MgSiN₂(100)", "family": "junctions of semiconductors and insulators", "design": {"substrate": "MgSiN2", "film": "Ca2SnO4", "fit": 1}, "method": "One abrupt interface between two stoichiometric slabs in vacuum, at 0 K, with the film strained to the substrate. Indices are on the axes of each space group's standard setting. Each crystal was relaxed beforehand in r²SCAN+rVV10 in VASP. The learned potential PET-MAD ranked its faces and endings, and with D3 chose the arrangement, and but for magnetic metals and some other magnets set the film's thinning and inner displacements and each slab's far face, which DFT holds as they are. r²SCAN+rVV10 in our DFT code (PAW, 480 eV, dipole correction) relaxed up to 6 Å on each side of the interface, and the same atoms of each slab alone, for up to three pairs of endings. The values are those of the pair with the highest work of separation less the cost of its two cuts, which is the potential's less what the bare slabs gain in DFT. Band edges are those of the unstrained bulk crystals in HSE06, plus any spin–orbit shift from r²SCAN in VASP, lined up by the atoms' potentials in each slab's middle, and followed to the interface along any field there.", "check_against_measurements": {"summary": "The valence offsets were compared with published measurements on 103 pairs, whatever face was measured, and the conduction offsets on 40, many of them derived from measured gaps. They were 0.91 and 0.93 eV off (root mean square). Half of the valence offsets were within 0.38 eV, but 19 missed by over 1 eV, and the worst by 3.9 eV. Sorted afterwards, those with a face that is said to be made neutral by a partly filled plane, or with a warning of a field, did no better than predicting no change, and those with a gap of over 6 eV were about 1.2 eV off. The work and the dipole are unchecked. About a fifth of the library was added after this comparison: most of its magnets, ordered alloys and semimetals, every crystal of over 24 atoms, and those with Pr, Nd or a noble gas.", "properties": {"valence offset": {"bar": "missed, with a mean error in a change of 0.92 eV, against a bar of 0.35 and 1.76 for predicting no change", "least_change_taken_as_resolved": "0.95 eV"}, "conduction offset": {"bar": "missed, with a mean error in a change of 0.70 eV, against a bar of 0.35 and 1.42 for predicting no change", "least_change_taken_as_resolved": "0.95 eV"}}}, "warnings": ["Nothing tests how far the two crystals would react in time, or whether this interface could be grown. Other faces, endings or oxygen contents can give very different values."], "caution": "Some of these results are doubtful; see the notes after them.", "substrate": {"formula": "MgSiN2", "space_group": "Pna2_1", "lattice_lengths_A": [5.261, 6.445, 4.974], "face": "(100)", "cells_in_the_ending": 1, "outer_planes_before_relaxing": "MgSiN, N at 0.3 Å, MgSiN at 0.9 Å, N at 1.1 Å", "on_the_relaxed_bare_face": "each element's outermost atom lies at a depth of 0.0 Å for N, 0.0 Å for Mg and 0.6 Å for Si", "hse06_gap_eV": 5.59, "r2scan_rvv10_gap_without_spin_orbit_coupling_eV": 4.77, "spin_orbit_coupling_included": false, "bare_ionisation_energy_eV": 6.37, "bare_electron_affinity_eV": 0.78}, "film": {"formula": "Ca2SnO4", "space_group": "Pbam", "lattice_lengths_A": [5.748, 9.68, 3.268], "face": "(101)", "cells_in_the_ending": 1, "outer_planes_before_relaxing": "O, CaO at 0.5 Å, CaSn at 0.9 Å, O₂ at 1.3 Å (the cut goes through a plane of O₃, and leaves it partly filled, with O)", "on_the_relaxed_bare_face": "each element's outermost atom lies at a depth of 0.0 Å for O, 0.3 Å for Ca and 0.6 Å for Sn", "note": "The lattice lengths are the unstrained crystal's, and the bare levels the strained film's.", "hse06_gap_eV": 4.47, "r2scan_rvv10_gap_without_spin_orbit_coupling_eV": 3.46, "spin_orbit_coupling_included": true, "bare_ionisation_energy_eV": 6.32, "bare_electron_affinity_eV": 1.85}, "fit": "1 cell of Ca₂SnO₄(101) on 2 of MgSiN₂(100), with [10-1] along [010], in 64.1 Å² and 203 atoms; the film is strained by +2.8% and −2.5% in the plane and +0.1% along its normal", "values": {"valence_offset_eV": -0.98, "conduction_offset_eV": -2.09, "work_of_separation_J_per_m2": 1.66, "shortest_distance_across_A": 1.68, "interface_dipole_eV": -1.02, "alignment": "staggered (type II), with the lower conduction edge in Ca₂SnO₄ and the higher valence edge in MgSiN₂"}, "standard_errors": {}, "definitions": {"valence_offset_eV": "The film's valence edge less the substrate's.", "conduction_offset_eV": "The film's conduction edge less the substrate's.", "work_of_separation_J_per_m2": "The energy to part the interface into two relaxed slabs, with the film still strained.", "shortest_distance_across_A": "The shortest distance between an atom of the substrate and one of the film.", "interface_dipole_eV": "How far joining raises the film's levels against the substrate's, from where a common vacuum level puts them."}, "search": ["the learned potential PET-MAD, with D3's dispersion, relaxed 32 placings, and has a work of separation of 1.74 J/m² for this one", "MgSiN₂ ends, before relaxing and in one cell of its face, in MgSiN, N at 0.3 Å, MgSiN at 0.9 Å, N at 1.1 Å", "Ca₂SnO₄ ends, before relaxing and in one cell of its face, in O, CaO at 0.5 Å, CaSn at 0.9 Å, O₂ at 1.3 Å (the cut goes through a plane of O₃, and leaves it partly filled, with O)"], "other_endings": [], "bonding": "shortest distance across 1.68 Å (O–Si, the film's atom first); contacts within 1.17 times their covalent radii and 0.7 Å of both atoms' shortest: O–Si 1.6 per nm² at 1.68 Å, O–Mg 1.6 per nm² at 1.95 Å, Ca–N 6.2 per nm² at 2.53–2.65 Å, Ca–Si 3.1 per nm² at 2.89–3.04 Å", "structure": {"cell_A": [[0.0, 6.445, 0.0], [-9.948, 0.0, 0.0], [0.0, 0.0, 50.4]], "symbols": "N Mg Si N N Si Mg N N Mg Si N N Si Mg N N Mg Si N N Si Mg N N Mg Si N N Si Mg N N Mg Si N N Si Mg N N Mg Si N N Si Mg N N Mg Si N N Si Mg N N Mg Si N N Si Mg N N Mg Si N N Si Mg N N Mg Si N N Si Mg N N Mg Si N N Si Mg N N Mg Si N N Si Mg N N Mg Si N N Si Mg N N Mg Si N N Si Mg N O O Ca Sn Ca O O O O Ca Sn Ca O O O O Ca Sn Ca O O O O Ca Sn Ca O O O O Ca Sn Ca O O O O Ca Sn Ca O O O O Ca Sn Ca O O O O Ca Sn Ca O O O O Ca Sn Ca O O O O Ca Sn Ca O O O O Ca Sn Ca O O O O Ca Sn Ca O O O O Ca Sn Ca O O", "substrate_atoms": 112, "positions_from_the_learned_potential_A": [[-4.58, 5.49, 6.87], [-2.57, 5.61, 6.91], [-2.66, 2.47, 7.43], [-4.28, 2.6, 7.21], [-1.78, 3.86, 7.66], [-0.02, 4.11, 7.72], [-0.0, 0.76, 7.76], [-2.09, 0.97, 7.96], [-4.61, 4.2, 9.49], [-2.49, 4.06, 9.66], [-2.57, 0.79, 9.69], [-4.28, 0.61, 9.78], [-1.78, 5.84, 10.31], [-0.05, 5.63, 10.4], [-0.0, 2.42, 10.46], [-2.11, 2.22, 10.6], [-4.59, 5.44, 12.09], [-2.49, 5.65, 12.22], [-2.55, 2.41, 12.3], [-4.28, 2.61, 12.41], [-1.79, 3.84, 12.92], [-0.06, 4.03, 13.04], [-0.0, 0.79, 13.11], [-2.1, 1.0, 13.24], [-4.59, 4.22, 14.72], [-2.49, 4.01, 14.85], [-2.55, 0.81, 14.93], [-4.28, 0.62, 15.04], [-1.79, 5.83, 15.55], [-0.06, 5.64, 15.67], [-0.0, 2.43, 15.74], [-2.1, 2.22, 15.87], [-4.59, 5.44, 17.35], [-2.49, 5.65, 17.49], [-2.55, 2.41, 17.56], [-4.28, 2.61, 17.67], [-1.79, 3.84, 18.18], [-0.06, 4.03, 18.3], [-0.0, 0.79, 18.37], [-2.1, 1.0, 18.5], [-4.6, 4.25, 19.98], [-2.48, 4.04, 20.1], [-2.53, 0.82, 20.19], [-4.26, 0.62, 20.27], [-1.79, 5.83, 20.84], [-0.06, 5.63, 20.95], [-9.93, 2.43, 21.01], [-2.1, 2.27, 21.05], [-4.61, 5.51, 22.61], [-2.5, 5.57, 22.83], [-2.56, 2.41, 22.74], [-4.29, 2.7, 22.8], [-1.75, 3.75, 23.47], [-0.04, 3.96, 23.54], [-0.33, 0.73, 23.61], [-2.43, 0.98, 23.61], [-9.55, 5.49, 6.87], [-7.54, 5.61, 6.91], [-7.64, 2.47, 7.43], [-9.25, 2.6, 7.21], [-6.75, 3.86, 7.66], [-4.99, 4.11, 7.72], [-4.98, 0.76, 7.76], [-7.06, 0.97, 7.96], [-9.58, 4.2, 9.49], [-7.46, 4.06, 9.66], [-7.54, 0.79, 9.69], [-9.25, 0.61, 9.78], [-6.76, 5.84, 10.31], [-5.02, 5.63, 10.4], [-4.98, 2.42, 10.46], [-7.08, 2.22, 10.6], [-9.57, 5.44, 12.09], [-7.46, 5.65, 12.22], [-7.53, 2.41, 12.3], [-9.25, 2.61, 12.41], [-6.77, 3.84, 12.92], [-5.04, 4.03, 13.04], [-4.98, 0.79, 13.11], [-7.08, 1.0, 13.24], [-9.57, 4.22, 14.72], [-7.46, 4.01, 14.85], [-7.53, 0.81, 14.93], [-9.25, 0.62, 15.04], [-6.77, 5.83, 15.55], [-5.04, 5.64, 15.67], [-4.98, 2.43, 15.74], [-7.08, 2.22, 15.87], [-9.57, 5.44, 17.35], [-7.46, 5.65, 17.49], [-7.53, 2.41, 17.56], [-9.25, 2.61, 17.67], [-6.77, 3.84, 18.18], [-5.04, 4.03, 18.3], [-4.98, 0.79, 18.37], [-7.08, 1.0, 18.5], [-9.57, 4.23, 19.99], [-7.48, 4.04, 20.14], [-7.54, 0.81, 20.19], [-9.26, 0.6, 20.3], [-6.77, 5.85, 20.84], [-5.05, 5.69, 20.89], [-5.01, 2.4, 20.88], [-7.1, 2.23, 21.12], [-9.56, 5.42, 22.65], [-7.44, 5.79, 22.91], [-7.48, 2.31, 22.85], [-9.24, 2.49, 22.98], [-6.81, 3.87, 23.42], [-5.2, 4.03, 23.11], [-4.71, 0.9, 23.7], [-6.85, 1.08, 23.87], [-8.73, 4.27, 43.53], [-7.35, 1.52, 43.42], [-0.76, 5.09, 43.24], [-9.02, 2.39, 42.88], [-7.2, 5.77, 42.98], [-1.05, 2.9, 42.76], [-4.47, 0.24, 42.3], [-9.74, 0.44, 42.25], [-5.94, 4.14, 41.96], [-2.36, 1.25, 41.86], [-4.19, 4.9, 41.43], [-5.89, 1.89, 41.64], [-2.2, 5.38, 41.39], [-8.7, 2.66, 40.85], [-3.61, 2.92, 40.83], [-7.25, 0.06, 40.65], [-1.0, 3.61, 40.41], [-9.14, 0.7, 40.22], [-7.33, 4.28, 40.02], [-1.1, 1.38, 39.83], [-4.54, 5.15, 39.43], [-9.61, 5.25, 39.42], [-6.01, 2.54, 39.22], [-2.32, 6.08, 38.97], [-4.13, 3.16, 38.78], [-5.97, 0.32, 38.63], [-2.23, 3.83, 38.41], [-8.65, 1.1, 38.16], [-3.68, 1.26, 38.02], [-7.21, 4.96, 37.76], [-0.95, 2.07, 37.59], [-9.11, 5.62, 37.38], [-7.31, 2.72, 37.17], [-1.06, 6.28, 37.0], [-4.59, 3.53, 36.74], [-9.56, 3.69, 36.6], [-6.03, 0.95, 36.34], [-2.35, 4.5, 36.16], [-4.13, 1.61, 35.96], [-5.92, 5.16, 35.76], [-2.24, 2.26, 35.58], [-8.65, 5.97, 35.32], [-3.68, 6.13, 35.17], [-7.21, 3.39, 34.92], [-0.95, 0.5, 34.74], [-9.11, 4.04, 34.54], [-7.31, 1.15, 34.33], [-1.06, 4.7, 34.16], [-4.59, 1.96, 33.9], [-9.56, 2.12, 33.75], [-6.03, 5.82, 33.49], [-2.35, 2.92, 33.31], [-4.13, 0.03, 33.11], [-5.92, 3.59, 32.91], [-2.24, 0.69, 32.73], [-8.65, 4.39, 32.47], [-3.68, 4.55, 32.33], [-7.21, 1.81, 32.07], [-0.95, 5.37, 31.9], [-9.11, 2.47, 31.69], [-7.31, 6.02, 31.48], [-1.06, 3.13, 31.31], [-4.59, 0.38, 31.05], [-9.57, 0.56, 30.9], [-6.02, 4.24, 30.65], [-2.3, 1.33, 30.46], [-4.13, 4.93, 30.29], [-5.94, 1.99, 30.09], [-2.25, 5.55, 29.83], [-8.63, 2.86, 29.66], [-3.7, 2.95, 29.59], [-7.2, 0.24, 29.26], [-0.95, 3.77, 28.99], [-9.09, 0.96, 28.87], [-7.27, 4.45, 28.67], [-1.04, 1.56, 28.43], [-4.65, 5.24, 28.23], [-9.58, 5.45, 28.11], [-6.03, 2.71, 27.7], [-2.31, 6.26, 27.46], [-4.11, 3.27, 27.62], [-5.94, 0.43, 27.17], [-2.35, 4.04, 27.06], [-8.31, 1.25, 26.95], [-3.76, 1.51, 26.6], [-7.2, 5.08, 26.42], [-1.72, 2.4, 25.66], [-8.99, 5.87, 26.21], [-7.48, 2.93, 25.67], [-0.6, 0.36, 25.51], [-9.52, 4.11, 25.14]], "relaxed_positions_A": [[-4.58, 5.49, 6.87], [-2.57, 5.61, 6.91], [-2.66, 2.47, 7.43], [-4.28, 2.6, 7.21], [-1.78, 3.86, 7.66], [-0.02, 4.11, 7.72], [-0.0, 0.76, 7.76], [-2.09, 0.97, 7.96], [-4.61, 4.2, 9.49], [-2.49, 4.06, 9.66], [-2.57, 0.79, 9.69], [-4.28, 0.61, 9.78], [-1.78, 5.84, 10.31], [-0.05, 5.63, 10.4], [-0.0, 2.42, 10.46], [-2.11, 2.22, 10.6], [-4.59, 5.44, 12.09], [-2.49, 5.65, 12.22], [-2.55, 2.41, 12.3], [-4.28, 2.61, 12.41], [-1.79, 3.84, 12.92], [-0.06, 4.03, 13.04], [-0.0, 0.79, 13.11], [-2.1, 1.0, 13.24], [-4.59, 4.22, 14.72], [-2.49, 4.01, 14.85], [-2.55, 0.81, 14.93], [-4.28, 0.62, 15.04], [-1.79, 5.83, 15.55], [-0.06, 5.64, 15.67], [-0.0, 2.43, 15.74], [-2.1, 2.22, 15.87], [-4.59, 5.44, 17.35], [-2.49, 5.65, 17.49], [-2.55, 2.41, 17.56], [-4.28, 2.61, 17.67], [-1.79, 3.84, 18.18], [-0.06, 4.03, 18.3], [-0.0, 0.79, 18.37], [-2.1, 1.0, 18.5], [-4.6, 4.25, 19.99], [-2.48, 4.04, 20.1], [-2.53, 0.82, 20.19], [-4.27, 0.62, 20.28], [-1.79, 5.83, 20.85], [-0.06, 5.63, 20.95], [-9.93, 2.42, 21.02], [-2.1, 2.27, 21.06], [-4.61, 5.5, 22.62], [-2.5, 5.57, 22.83], [-2.56, 2.41, 22.75], [-4.3, 2.7, 22.81], [-1.75, 3.76, 23.48], [-0.05, 3.97, 23.54], [-0.32, 0.73, 23.63], [-2.42, 0.98, 23.62], [-9.55, 5.49, 6.87], [-7.54, 5.61, 6.91], [-7.64, 2.47, 7.43], [-9.25, 2.6, 7.21], [-6.75, 3.86, 7.66], [-4.99, 4.11, 7.72], [-4.98, 0.76, 7.76], [-7.06, 0.97, 7.96], [-9.58, 4.2, 9.49], [-7.46, 4.06, 9.66], [-7.54, 0.79, 9.69], [-9.25, 0.61, 9.78], [-6.76, 5.84, 10.31], [-5.02, 5.63, 10.4], [-4.98, 2.42, 10.46], [-7.08, 2.22, 10.6], [-9.57, 5.44, 12.09], [-7.46, 5.65, 12.22], [-7.53, 2.41, 12.3], [-9.25, 2.61, 12.41], [-6.77, 3.84, 12.92], [-5.04, 4.03, 13.04], [-4.98, 0.79, 13.11], [-7.08, 1.0, 13.24], [-9.57, 4.22, 14.72], [-7.46, 4.01, 14.85], [-7.53, 0.81, 14.93], [-9.25, 0.62, 15.04], [-6.77, 5.83, 15.55], [-5.04, 5.64, 15.67], [-4.98, 2.43, 15.74], [-7.08, 2.22, 15.87], [-9.57, 5.44, 17.35], [-7.46, 5.65, 17.49], [-7.53, 2.41, 17.56], [-9.25, 2.61, 17.67], [-6.77, 3.84, 18.18], [-5.04, 4.03, 18.3], [-4.98, 0.79, 18.37], [-7.08, 1.0, 18.5], [-9.57, 4.22, 19.99], [-7.48, 4.04, 20.14], [-7.54, 0.81, 20.19], [-9.26, 0.61, 20.3], [-6.78, 5.85, 20.85], [-5.06, 5.68, 20.9], [-5.01, 2.4, 20.89], [-7.1, 2.23, 21.12], [-9.56, 5.42, 22.65], [-7.45, 5.78, 22.91], [-7.49, 2.31, 22.86], [-9.24, 2.49, 22.99], [-6.81, 3.86, 23.43], [-5.21, 4.03, 23.12], [-4.72, 0.9, 23.7], [-6.87, 1.07, 23.88], [-8.72, 4.27, 43.55], [-7.33, 1.52, 43.43], [-0.75, 5.09, 43.25], [-9.0, 2.39, 42.89], [-7.18, 5.77, 43.0], [-1.03, 2.9, 42.77], [-4.45, 0.24, 42.31], [-9.73, 0.44, 42.26], [-5.93, 4.14, 41.97], [-2.34, 1.25, 41.87], [-4.17, 4.89, 41.44], [-5.87, 1.89, 41.65], [-2.18, 5.37, 41.4], [-8.68, 2.65, 40.86], [-3.59, 2.92, 40.85], [-7.24, 0.06, 40.66], [-0.98, 3.61, 40.42], [-9.12, 0.69, 40.23], [-7.32, 4.28, 40.03], [-1.08, 1.38, 39.84], [-4.52, 5.15, 39.44], [-9.59, 5.25, 39.43], [-5.99, 2.54, 39.23], [-2.3, 6.08, 38.99], [-4.11, 3.16, 38.79], [-5.95, 0.32, 38.64], [-2.21, 3.83, 38.42], [-8.63, 1.09, 38.18], [-3.66, 1.25, 38.03], [-7.19, 4.96, 37.77], [-0.94, 2.07, 37.6], [-9.09, 5.61, 37.39], [-7.3, 2.72, 37.19], [-1.04, 6.27, 37.01], [-4.57, 3.53, 36.75], [-9.55, 3.69, 36.61], [-6.01, 0.95, 36.35], [-2.33, 4.5, 36.17], [-4.12, 1.6, 35.97], [-5.9, 5.16, 35.77], [-2.22, 2.26, 35.59], [-8.63, 5.96, 35.33], [-3.66, 6.12, 35.18], [-7.19, 3.38, 34.93], [-0.94, 0.49, 34.75], [-9.09, 4.04, 34.55], [-7.3, 1.14, 34.34], [-1.04, 4.7, 34.17], [-4.57, 1.96, 33.91], [-9.55, 2.12, 33.76], [-6.01, 5.82, 33.51], [-2.33, 2.92, 33.33], [-4.12, 0.03, 33.12], [-5.9, 3.59, 32.92], [-2.22, 0.68, 32.74], [-8.63, 4.39, 32.49], [-3.66, 4.55, 32.34], [-7.19, 1.81, 32.08], [-0.94, 5.36, 31.91], [-9.09, 2.46, 31.7], [-7.3, 6.01, 31.5], [-1.04, 3.12, 31.32], [-4.57, 0.38, 31.07], [-9.56, 0.56, 30.92], [-6.0, 4.23, 30.67], [-2.27, 1.33, 30.47], [-4.12, 4.93, 30.3], [-5.93, 1.99, 30.1], [-2.24, 5.55, 29.84], [-8.61, 2.85, 29.67], [-3.67, 2.95, 29.61], [-7.18, 0.23, 29.28], [-0.94, 3.78, 29.0], [-9.07, 0.96, 28.89], [-7.24, 4.44, 28.68], [-1.02, 1.56, 28.44], [-4.65, 5.22, 28.25], [-9.58, 5.45, 28.11], [-6.01, 2.69, 27.72], [-2.25, 6.27, 27.46], [-4.09, 3.26, 27.64], [-5.92, 0.42, 27.18], [-2.35, 4.04, 27.06], [-8.29, 1.23, 26.97], [-3.73, 1.5, 26.66], [-7.18, 5.07, 26.43], [-1.7, 2.41, 25.67], [-8.97, 5.87, 26.21], [-7.48, 2.92, 25.68], [-0.58, 0.36, 25.53], [-9.51, 4.12, 25.14]], "largest_force_eV_per_A": 0.069}, "notes_on_the_results": {"warnings": ["Ca₂SnO₄'s bare levels, and so the dipole, are those of its partly filled plane, and may be far from a real surface's. So may the line-up, where the crystals hardly bond."]}, "run_times": ["structure search with the learned potential PET-MAD and D3 (203 atoms): 493 s on 16 vCPUs (AMD EPYC).", "r²SCAN+rVV10 potentials and edges of a bulk crystal in our DFT code, 2 runs (14 to 16 atoms): 6 to 17 s each on 16 vCPUs (AMD EPYC, Intel Xeon).", "HSE06 band edges of a bulk crystal in our DFT code, 2 runs (14 to 16 atoms): 13 to 16 s each on 16 vCPUs (AMD EPYC).", "r²SCAN+rVV10 relaxation of a slab in our DFT code, 3 runs (91 to 203 atoms): 162 to 1,389 s each on 16 vCPUs (Intel Xeon).", "r²SCAN+rVV10 single point of a slab in our DFT code, 3 runs (91 to 203 atoms): 61 to 367 s each on 16 vCPUs (Intel Xeon)."]}